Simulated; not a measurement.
{"formula": "Rb2Sc(IO3)6", "space_group": "R-3", "property": "plasma frequency and Fermi velocity", "method": {"name": "r²SCAN", "program": "The DFT code and BoltzTraP2 26.3.1", "known_error": "In our tests on 28 metals, its plasma frequencies missed the measured ones by 13% in the median and were mostly too high, most of all in the magnets Fe and FeSn, at 1.7 and 2.6 times the measured."}, "notes": ["BoltzTraP2 interpolated the bands from 222 irreducible k-points. The sums over the Fermi surface are at 300 K, without spin–orbit coupling. The plasma frequency is Drude's, unscreened. All electrons are taken to have one mean free path λ, which isn't calculated. Correlations that make electrons heavier are left out."], "caution": "The crystal's structure or ground state is in some doubt; see the notes after the results.", "structure": {"cell": {"a": 11.642, "c": 11.389}, "sites": [["Rb", "6c", 0, 0, 0.3339], ["Sc", "3a", 0, 0, 0], ["I", "18f", 0.0186, 0.4011, 0.7801], ["O", "18f", 0.0393, 0.5735, 0.3611], ["O", "18f", 0.0505, 0.1584, 0.1139], ["O", "18f", 0.0685, 0.5478, 0.1215]], "relaxed_in": "r²SCAN", "starting_structure": "a guess, made by putting other elements into another crystal's structure, and relaxing or resizing it with learned potentials"}, "values": {"plasma_frequency_eV": 0.65, "rms_fermi_velocity_1e5_m_per_s": 0.83, "resistivity_times_mean_free_path_1e-16_ohm_m2": 101, "lowest_plasma_frequency_eV": 0.58, "highest_plasma_frequency_eV": 0.68, "resistivity_times_mean_free_path_along_best_axis_1e-16_ohm_m2": 93.7, "resistivity_times_mean_free_path_along_worst_axis_1e-16_ohm_m2": 118}, "ground_state": {"method": "r²SCAN", "program": "dft", "energy_above_hull_meV_per_atom": 29, "magnetic_order": "none"}, "notes_on_the_results": {"notes": ["The plasma frequency is 0.68 eV in the ab plane and 0.58 along c, with a root mean square of 0.65. On their own k-mesh, these sums have 0.38 states per eV and atom at the Fermi level.", "The resistivity times λ is 93.7 × 10⁻¹⁶ Ω m² in the ab plane and 118 along c, with a harmonic mean of 101.", "The remaining notes are on the crystal's structure and ground state.", "The ground state's Fermi level lies about 0.1 eV below a gap of about 3.9 eV, with 1 hole between them for every 27 atoms. A functional without exact exchange, or a high symmetry, can spread out a carrier that the real crystal traps."]}, "run_times": {"this_property": ["r²SCAN single point with band energies, 5 runs (27 atoms, 5×5×5 k-mesh): from 21 s (bands at 32 k-points) to 69 s (bands at 320 k-points) on 16 vCPUs (Intel Xeon), summing to 3.4 min.", "BoltzTraP2, band interpolation and Boltzmann transport, 3 runs (27 atoms, 6 bands): from 3 s (96 irreducible k-points) to 5 s (32 irreducible k-points) on 4 vCPUs (Intel Xeon), summing to 12 s.", "Together these used 56 vCPU-minutes."]}}